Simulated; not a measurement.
{"formula": "La2CuGa10", "space_group": "I4/mmm", "property": "plasma frequency and Fermi velocity", "method": {"name": "r²SCAN", "program": "The DFT code and BoltzTraP2 26.3.1", "known_error": "In our tests on 28 metals, its plasma frequencies missed the measured ones by 13% in the median and were mostly too high, most of all in the magnets Fe and FeSn, at 1.7 and 2.6 times the measured."}, "notes": ["BoltzTraP2 interpolated the bands from 9951 irreducible k-points. The sums over the Fermi surface are at 300 K, without spin–orbit coupling. The plasma frequency is Drude's, unscreened. All electrons are taken to have one mean free path λ, which isn't calculated. Correlations that make electrons heavier are left out."], "structure": {"cell": {"a": 4.426, "c": 25.599}, "sites": [["La", "4e", 0, 0, 0.1452], ["Cu", "2a", 0, 0, 0], ["Ga", "4d", 0, 0.5, 0.25], ["Ga", "4e", 0, 0, 0.3027], ["Ga", "4e", 0, 0, 0.3982], ["Ga", "8g", 0, 0.5, 0.0496]], "relaxed_in": "r²SCAN", "starting_structure": "a guess, made by putting other elements into another crystal's structure, and relaxing or resizing it with learned potentials"}, "values": {"plasma_frequency_eV": 4.54, "rms_fermi_velocity_1e5_m_per_s": 8.48, "resistivity_times_mean_free_path_1e-16_ohm_m2": 21.5, "lowest_plasma_frequency_eV": 1.98, "highest_plasma_frequency_eV": 5.38, "resistivity_times_mean_free_path_along_best_axis_1e-16_ohm_m2": 15.6, "resistivity_times_mean_free_path_along_worst_axis_1e-16_ohm_m2": 87.9}, "ground_state": {"method": "r²SCAN", "program": "dft", "energy_above_hull_meV_per_atom": 0, "magnetic_order": "none"}, "notes_on_the_results": {"notes": ["The plasma frequency is 5.38 eV in the ab plane and 1.98 along c, with a root mean square of 4.54. On their own k-mesh, these sums have 0.21 states per eV and atom at the Fermi level.", "The resistivity times λ is 15.6 × 10⁻¹⁶ Ω m² in the ab plane and 87.9 along c, with a harmonic mean of 21.5."]}, "run_times": {"this_property": ["r²SCAN single point with band energies, 20 runs (13 atoms, 243 k-points): from 11 s (bands at 108 k-points) to 75 s (bands at 1,658 k-points) on 16 vCPUs (AMD EPYC), summing to 15 min.", "BoltzTraP2, band interpolation and Boltzmann transport, 5 runs (13 atoms, 6 bands): from 4 s (40 irreducible k-points) to 14 s (1,380 irreducible k-points) on 4 vCPUs (AMD EPYC), summing to 35 s.", "BoltzTraP2, band interpolation and Boltzmann transport, 2 runs (13 atoms, 6 bands): 52 s (3,553 irreducible k-points) and 7.5 min (9,951 irreducible k-points) on 32 vCPUs.", "Together these used 8.5 vCPU-hours."]}}